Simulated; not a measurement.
{"material": "Pm-3m FeNi₃(100) on P4₂/nmc Zn₃P₂(001)", "family": "metals on semiconductors and insulators", "design": {"substrate": "Zn3P2", "film": "FeNi3", "fit": 1}, "method": "One abrupt interface between two stoichiometric slabs in vacuum, at 0 K, with the film strained to the substrate. Indices are on the axes of each space group's standard setting. Each crystal was relaxed beforehand in r²SCAN+rVV10 in VASP. The learned potential PET-MAD ranked its faces and endings, and with D3 chose the arrangement, and but for magnetic metals and some other magnets set the film's thinning and inner displacements and each slab's far face, which DFT holds as they are. r²SCAN+rVV10 in our DFT code (PAW, 480 eV, dipole correction) relaxed up to 6 Å on each side of the interface, and the same atoms of each slab alone, for up to three pairs of endings. The values are those of the pair with the highest work of separation less the cost of its two cuts, which is the potential's less what the bare slabs gain in DFT. Band edges are those of the unstrained bulk crystals in HSE06, plus any spin–orbit shift from r²SCAN in VASP, lined up by the atoms' potentials in each slab's middle, and followed to the interface along any field there.", "check_against_measurements": {"summary": "The barriers were compared with published measurements on 249 pairs, whatever face was measured and with a pair's two barriers related by its measured gap, and were 0.45 eV off for electrons and 0.53 for holes (root mean square), with the largest misses on wide gaps. Their differences between two substrates under one metal beat predicting none, though for electrons only narrowly without the gaps of over 5 eV, but those between two metals on one substrate didn't: they were 0.44 eV off against 0.38, though 70% of those measured at 0.2 eV or more had the right sign. The works were compared with those of 62 pairs, mostly from liquid drops on ceramics or glass and then raised by 28% (the median by which the solid metals' calculated surface energies exceed their liquids' measured surface tensions), and were 0.76 J/m² too high on average, most of all on nitrides, SiC and diamond, and their differences were worse than predicting none (1.04 against 0.54 J/m²). The dipole is unchecked. Where two metals' barriers were calculated to differ by 0.65 eV or more, the measured difference was typically a third of that, so a ranking of metals is the calculation's, and may not hold in real contacts. The 25 electron barriers that were calculated at 0.6 eV or less, with 1.5 eV or more for holes, were 0.5 eV too low on average. About a fifth of the library was added after this comparison: most of its magnets, ordered alloys and semimetals, every crystal of over 24 atoms, and those with Pr, Nd or a noble gas. Eleven electron barriers with those metals, seven of them Cr's, were then 0.77 eV off, or 0.43 without Cr on BN, which was 2.2 eV too low. Three more were stopped unfinished.", "properties": {"electron barrier": {"bar": "missed, with an error in a change of substrate of 0.63 eV, against a bar of 0.40 and 1.31 for predicting no change", "least_change_taken_as_resolved": "0.65 eV"}, "hole barrier": {"bar": "missed, with an error in a change of substrate of 0.80 eV, against a bar of 0.40 and 1.71 for predicting no change", "least_change_taken_as_resolved": "0.8 eV"}}, "failed": {"a barrier's change between two metals on one substrate": "an error of 0.44 eV, against a bar of 0.40 and 0.38 for predicting no change", "work of separation": "an error in a change of 1.04 J/m², against a bar of 0.45 and 0.54 for predicting no change"}}, "known_limit": "Against measurements of liquid metals on crystals with a gap, this method's works of separation did worse than predicting no change. They are those of ideal, clean faces, and can be many times the measured ones, above all on diamond, SiC and nitrides.", "warnings": ["Only those faces of Zn₃P₂ that have small cells were tried, so it may have one of lower energy.", "Nothing tests how far the two crystals would react in time, or whether this interface could be grown. Other faces, endings or oxygen contents can give very different values."], "caution": "Some of these results are doubtful; see the notes after them.", "substrate": {"formula": "Zn3P2", "space_group": "P4_2/nmc", "lattice_lengths_A": [7.996, 7.996, 11.306], "face": "(001)", "cells_in_the_ending": 1, "outer_planes_before_relaxing": "P₂, Zn₂ at 1.2 Å, Zn₄ at 1.6 Å, P₄ at 2.9 Å (the cut goes through a plane of P₄, and leaves it partly filled, with P₂)", "on_the_relaxed_bare_face": "each element's outermost atom lies at a depth of 0.0 Å for P and 0.2 Å for Zn", "hse06_gap_eV": 1.17, "r2scan_rvv10_gap_without_spin_orbit_coupling_eV": 0.67, "spin_orbit_coupling_included": true, "bare_ionisation_energy_eV": 4.65, "bare_electron_affinity_eV": 3.48}, "film": {"formula": "FeNi3", "space_group": "Pm-3m", "lattice_lengths_A": [3.505, 3.505, 3.505], "face": "(100)", "cells_in_the_ending": 1, "outer_planes_before_relaxing": "Ni₂, FeNi at 1.8 Å", "on_the_relaxed_bare_face": "each element's outermost atom lies at a depth of 0.0 Å for Ni and 1.6 Å for Fe", "note": "The lattice lengths are the unstrained crystal's, and the bare levels the strained film's.", "bare_work_function_eV": 4.74}, "fit": "5 cells of FeNi₃(100) on 1 of Zn₃P₂(001), with [02-1] along [100], in 63.9 Å² and 160 atoms; the film is strained by +2.0% and +2.0% in the plane and −2.2% along its normal", "values": {"electron_barrier_eV": 1.05, "hole_barrier_eV": 0.12, "work_of_separation_J_per_m2": 3.1, "shortest_distance_across_A": 2.15, "interface_dipole_eV": 0.2}, "standard_errors": {"electron_barrier_eV": 0.2, "hole_barrier_eV": 0.2, "interface_dipole_eV": 0.2}, "definitions": {"electron_barrier_eV": "The substrate's conduction edge less the Fermi level.", "hole_barrier_eV": "The Fermi level less the substrate's valence edge.", "work_of_separation_J_per_m2": "The energy to part the interface into two relaxed slabs, with the film still strained.", "shortest_distance_across_A": "The shortest distance between an atom of the substrate and one of the film.", "interface_dipole_eV": "How far joining raises the film's levels against the substrate's, from where a common vacuum level puts them.", "standard_errors": "Rough allowances for tied endings, a field in a slab, charge in r²SCAN's bands or a semimetal's gap on the k-mesh. They aren't statistical, and leave out the method's own error."}, "search": ["the learned potential PET-MAD, with D3's dispersion, relaxed 32 placings of 4 pairs of endings, and has a work of separation of 3.18 J/m² for this one", "Zn₃P₂ ends, before relaxing and in one cell of its face, in P₂, Zn₂ at 1.2 Å, Zn₄ at 1.6 Å, P₄ at 2.9 Å (the cut goes through a plane of P₄, and leaves it partly filled, with P₂)", "FeNi₃ ends, before relaxing and in one cell of its face, in Ni₂, FeNi at 1.8 Å", "the potential has no spin, and was given Cr in place of Fe", "in the search, ferromagnetic FeNi₃ kept its bulk's structure throughout"], "other_endings": ["in the same DFT with Zn₃P₂ ending in Zn₂, P₂ at 1.2 Å, Zn₄ at 2.7 Å (the cut goes through a plane of P₄, and leaves it partly filled, with P₂) and FeNi₃ ending in FeNi, Ni₂ at 1.8 Å, which ranks 0.54 J/m² behind: electron barrier 1.10 eV, hole barrier 0.07 eV, dipole +1.60 eV and work of separation 2.63 J/m², with a bare ionisation energy of 3.25 eV for Zn₃P₂, a bare work function of 4.78 eV for FeNi₃ and Ni–P nearest across (its joined cell's furthest atom, of Zn, moved 3.73 Å; less sure, for charge in r²SCAN's own bands, a rearranged joined cell and the start of a reaction or of mixing)", "in the same DFT with FeNi₃ ending in FeNi, Ni₂ at 1.8 Å, which ranks 0.57 J/m² behind: electron barrier 1.00 eV, hole barrier 0.17 eV, dipole +0.30 eV and work of separation 2.57 J/m², with a bare work function of 4.78 eV for FeNi₃ and Ni–P nearest across (its joined cell's furthest atom, of Zn, moved 3.53 Å; less sure, for charge in r²SCAN's own bands, a rearranged joined cell, a rearranged bare slab and the start of a reaction or of mixing)"], "bonding": "shortest distance across 2.15 Å (Ni–P, the film's atom first); contacts within 1.17 times their covalent radii and 0.7 Å of both atoms' shortest: Ni–P 12.5 per nm² at 2.15–2.28 Å, Ni–Zn 34.4 per nm² at 2.39–2.68 Å", "structure": {"cell_A": [[7.996, 0.0, 0.0], [0.0, 7.996, 0.0], [0.0, 0.0, 50.4]], "symbols": "P P Zn Zn Zn Zn Zn Zn P P P P Zn Zn Zn Zn Zn Zn P P P P Zn Zn Zn Zn Zn Zn P P P P Zn Zn Zn Zn Zn Zn P P P P Zn Zn Zn Zn Zn Zn P P P P Zn Zn Zn Zn Zn Zn P P P P Zn Zn Zn Zn Zn Zn P P P P Zn Zn Zn Zn Zn Zn P P Fe Ni Ni Ni Fe Ni Ni Ni Fe Ni Ni Ni Fe Ni Ni Ni Fe Ni Ni Ni Fe Ni Ni Ni Fe Ni Ni Ni Fe Ni Ni Ni Fe Ni Ni Ni Fe Ni Ni Ni Fe Ni Ni Ni Fe Ni Ni Ni Fe Ni Ni Ni Fe Ni Ni Ni Fe Ni Ni Ni Fe Ni Ni Ni Fe Ni Ni Ni Fe Ni Ni Ni Fe Ni Ni Ni Fe Ni Ni Ni", "substrate_atoms": 80, "positions_from_the_learned_potential_A": [[7.99, 0.0, 7.46], [7.99, 4.0, 7.59], [7.98, 6.02, 8.59], [7.96, 1.98, 8.59], [1.62, 0.01, 9.23], [6.36, 0.0, 9.24], [6.42, 4.0, 9.44], [1.56, 4.0, 9.44], [5.98, 1.95, 10.49], [2.01, 1.95, 10.49], [2.01, 6.05, 10.48], [5.98, 6.04, 10.49], [3.99, 5.74, 11.71], [3.99, 2.25, 11.72], [0.0, 2.23, 11.79], [0.0, 5.76, 11.79], [6.02, 7.99, 12.16], [1.98, 7.99, 12.15], [4.0, 0.0, 13.26], [4.0, 4.0, 13.27], [0.0, 0.0, 13.35], [0.0, 4.0, 13.36], [5.97, 4.0, 14.48], [2.02, 4.0, 14.48], [4.0, 1.74, 14.83], [4.0, 6.26, 14.83], [0.0, 6.26, 14.93], [0.0, 1.74, 14.93], [5.97, 2.03, 16.13], [2.03, 2.03, 16.13], [2.03, 5.97, 16.13], [5.97, 5.97, 16.13], [6.26, 0.0, 17.34], [1.74, 0.0, 17.34], [1.74, 4.0, 17.44], [6.26, 4.0, 17.44], [4.0, 5.97, 17.79], [4.0, 2.02, 17.79], [4.0, 0.0, 18.91], [0.0, 0.0, 18.92], [4.0, 4.0, 19.0], [0.0, 4.0, 19.01], [0.0, 6.02, 20.13], [0.0, 1.97, 20.13], [2.26, 0.0, 20.48], [5.74, 0.0, 20.48], [5.74, 4.0, 20.58], [2.26, 4.0, 20.58], [6.03, 1.97, 21.79], [1.97, 1.97, 21.79], [1.97, 6.03, 21.79], [6.03, 6.03, 21.79], [4.0, 5.74, 22.99], [4.0, 2.26, 22.99], [0.0, 2.26, 23.09], [0.0, 5.74, 23.09], [6.02, 0.0, 23.44], [1.97, 0.0, 23.44], [4.0, 0.0, 24.56], [3.93, 3.97, 24.58], [7.99, 0.03, 24.53], [0.04, 3.97, 24.67], [5.97, 4.21, 25.63], [2.0, 4.09, 25.96], [4.07, 1.68, 26.21], [4.09, 6.29, 26.16], [0.02, 6.63, 26.35], [7.94, 1.58, 26.27], [6.01, 1.95, 27.54], [1.97, 2.1, 27.25], [2.04, 6.17, 27.27], [6.1, 5.88, 27.31], [0.74, 2.46, 29.25], [2.3, 7.37, 29.24], [1.42, 4.91, 29.13], [6.61, 4.01, 28.77], [4.93, 6.58, 29.17], [3.25, 1.72, 29.19], [5.77, 0.98, 29.59], [4.04, 4.15, 29.65], [1.64, 4.93, 42.94], [0.84, 2.53, 42.94], [2.44, 3.33, 41.23], [0.04, 4.13, 41.23], [1.64, 4.93, 39.52], [0.84, 2.53, 39.52], [2.44, 3.33, 37.8], [0.04, 4.13, 37.8], [1.64, 4.93, 36.09], [0.84, 2.53, 36.09], [2.44, 3.33, 34.38], [0.04, 4.13, 34.38], [1.64, 4.93, 32.66], [0.84, 2.53, 32.66], [2.44, 3.33, 30.95], [0.04, 4.13, 30.95], [3.24, 1.73, 42.94], [2.44, 7.33, 42.94], [4.04, 0.13, 41.23], [1.64, 0.93, 41.23], [3.24, 1.73, 39.52], [2.44, 7.33, 39.52], [4.04, 0.13, 37.8], [1.64, 0.93, 37.8], [3.24, 1.73, 36.09], [2.44, 7.33, 36.09], [4.04, 0.13, 34.38], [1.64, 0.93, 34.38], [3.24, 1.73, 32.66], [2.44, 7.33, 32.66], [4.04, 0.13, 30.95], [1.64, 0.93, 30.95], [6.44, 3.33, 42.94], [5.64, 0.93, 42.94], [7.24, 1.73, 41.23], [4.84, 2.53, 41.23], [6.44, 3.33, 39.52], [5.64, 0.93, 39.52], [7.24, 1.73, 37.8], [4.84, 2.53, 37.8], [6.44, 3.33, 36.09], [5.64, 0.93, 36.09], [7.24, 1.73, 34.38], [4.84, 2.53, 34.38], [6.44, 3.33, 32.66], [5.64, 0.93, 32.66], [7.24, 1.73, 30.95], [4.84, 2.53, 30.95], [0.04, 0.13, 42.94], [7.24, 5.73, 42.94], [0.84, 6.53, 41.23], [6.44, 7.33, 41.23], [0.04, 0.13, 39.52], [7.24, 5.73, 39.52], [0.84, 6.53, 37.8], [6.44, 7.33, 37.8], [0.04, 0.13, 36.09], [7.24, 5.73, 36.09], [0.84, 6.53, 34.38], [6.44, 7.33, 34.38], [0.04, 0.13, 32.66], [7.24, 5.73, 32.66], [0.84, 6.53, 30.95], [6.44, 7.33, 30.95], [4.84, 6.53, 42.94], [4.04, 4.13, 42.94], [5.64, 4.93, 41.23], [3.24, 5.73, 41.23], [4.84, 6.53, 39.52], [4.04, 4.13, 39.52], [5.64, 4.93, 37.8], [3.24, 5.73, 37.8], [4.84, 6.53, 36.09], [4.04, 4.13, 36.09], [5.64, 4.93, 34.38], [3.24, 5.73, 34.38], [4.84, 6.53, 32.66], [4.04, 4.13, 32.66], [5.64, 4.93, 30.95], [3.24, 5.73, 30.95]], "relaxed_positions_A": [[7.99, 0.0, 7.46], [7.99, 4.0, 7.59], [7.98, 6.02, 8.59], [7.96, 1.98, 8.59], [1.62, 0.01, 9.23], [6.36, 0.0, 9.24], [6.42, 4.0, 9.44], [1.56, 4.0, 9.44], [5.98, 1.95, 10.49], [2.01, 1.95, 10.49], [2.01, 6.05, 10.48], [5.98, 6.04, 10.49], [3.99, 5.74, 11.71], [3.99, 2.25, 11.72], [0.0, 2.23, 11.79], [0.0, 5.76, 11.79], [6.02, 7.99, 12.16], [1.98, 7.99, 12.15], [4.0, 0.0, 13.26], [4.0, 4.0, 13.27], [0.0, 0.0, 13.35], [0.0, 4.0, 13.36], [5.97, 4.0, 14.48], [2.02, 4.0, 14.48], [4.0, 1.74, 14.83], [4.0, 6.26, 14.83], [0.0, 6.26, 14.93], [0.0, 1.74, 14.93], [5.97, 2.03, 16.13], [2.03, 2.03, 16.13], [2.03, 5.97, 16.13], [5.97, 5.97, 16.13], [6.26, 0.0, 17.34], [1.74, 0.0, 17.34], [1.74, 4.0, 17.44], [6.26, 4.0, 17.44], [4.0, 5.97, 17.79], [4.0, 2.02, 17.79], [4.0, 0.0, 18.91], [0.0, 0.0, 18.92], [4.0, 4.0, 19.0], [0.0, 4.0, 19.01], [0.0, 6.02, 20.13], [0.0, 1.97, 20.13], [2.26, 0.0, 20.48], [5.74, 0.0, 20.48], [5.74, 4.0, 20.58], [2.26, 4.0, 20.58], [6.03, 1.97, 21.79], [1.97, 1.97, 21.79], [1.97, 6.03, 21.79], [6.03, 6.03, 21.79], [4.0, 5.74, 22.99], [4.0, 2.26, 22.99], [0.0, 2.26, 23.09], [0.0, 5.74, 23.09], [6.02, 0.0, 23.44], [1.97, 0.0, 23.44], [4.0, 0.0, 24.56], [3.93, 3.96, 24.6], [7.99, 0.02, 24.53], [0.04, 3.96, 24.68], [5.97, 4.23, 25.61], [2.0, 4.07, 25.97], [4.09, 1.73, 26.17], [4.07, 6.27, 26.14], [0.02, 6.64, 26.36], [7.93, 1.58, 26.26], [6.02, 1.93, 27.58], [1.98, 2.06, 27.27], [2.03, 6.16, 27.29], [6.09, 5.9, 27.3], [0.71, 2.44, 29.25], [2.26, 7.41, 29.24], [1.43, 4.91, 29.16], [6.56, 4.02, 28.76], [4.95, 6.55, 29.18], [3.24, 1.79, 29.21], [5.82, 0.97, 29.61], [4.04, 4.17, 29.68], [1.64, 4.93, 42.94], [0.84, 2.54, 42.94], [2.44, 3.34, 41.23], [0.04, 4.13, 41.23], [1.64, 4.93, 39.52], [0.84, 2.54, 39.52], [2.44, 3.34, 37.8], [0.04, 4.13, 37.8], [1.64, 4.93, 36.09], [0.84, 2.54, 36.09], [2.44, 3.34, 34.38], [0.04, 4.14, 34.39], [1.61, 4.94, 32.65], [0.84, 2.55, 32.68], [2.41, 3.37, 30.99], [-0.01, 4.13, 30.91], [3.24, 1.74, 42.94], [2.44, 7.33, 42.94], [4.04, 0.14, 41.23], [1.64, 0.94, 41.23], [3.24, 1.74, 39.52], [2.44, 7.33, 39.52], [4.04, 0.14, 37.8], [1.64, 0.94, 37.8], [3.24, 1.74, 36.09], [2.44, 7.33, 36.09], [4.04, 0.13, 34.38], [1.65, 0.94, 34.38], [3.24, 1.72, 32.65], [2.48, 7.34, 32.66], [4.07, 0.15, 30.82], [1.62, 0.93, 31.02], [6.44, 3.34, 42.94], [5.64, 0.94, 42.94], [7.24, 1.74, 41.23], [4.84, 2.54, 41.23], [6.44, 3.34, 39.52], [5.64, 0.94, 39.52], [7.24, 1.74, 37.8], [4.84, 2.54, 37.8], [6.44, 3.34, 36.09], [5.64, 0.94, 36.09], [7.24, 1.73, 34.38], [4.84, 2.54, 34.38], [6.46, 3.34, 32.67], [5.63, 0.93, 32.69], [7.26, 1.72, 31.02], [4.87, 2.53, 30.95], [0.04, 0.14, 42.94], [7.24, 5.73, 42.94], [0.84, 6.53, 41.23], [6.44, 7.33, 41.23], [0.04, 0.14, 39.52], [7.24, 5.73, 39.52], [0.84, 6.53, 37.8], [6.44, 7.33, 37.8], [0.04, 0.14, 36.09], [7.24, 5.73, 36.09], [0.85, 6.53, 34.38], [6.44, 7.33, 34.39], [0.05, 0.12, 32.68], [7.23, 5.72, 32.67], [0.83, 6.53, 31.04], [6.5, 7.32, 30.96], [4.84, 6.53, 42.94], [4.04, 4.13, 42.94], [5.64, 4.93, 41.23], [3.24, 5.73, 41.23], [4.84, 6.53, 39.52], [4.04, 4.13, 39.52], [5.64, 4.93, 37.8], [3.24, 5.73, 37.8], [4.84, 6.53, 36.09], [4.04, 4.13, 36.09], [5.63, 4.94, 34.38], [3.24, 5.73, 34.38], [4.85, 6.55, 32.64], [4.04, 4.13, 32.68], [5.66, 4.93, 30.99], [3.23, 5.77, 30.95]], "largest_force_eV_per_A": 0.039}, "notes_on_the_results": {"warnings": ["Zn₃P₂'s bare levels, and so the dipole, are those of its partly filled plane, and may be far from a real surface's. So may the line-up, where the crystals hardly bond.", "The Fermi level has reached r²SCAN's own valence band, whose carriers hold it back, so the barriers are less sure. The edges are read just behind the relaxed atoms.", "The joined cell has rearranged, moving an atom of Zn in Zn₃P₂ by 3.5 Å, and another search could end elsewhere.", "The crystals have begun to react or mix, and the values include that. These atoms have lost at least half of their shortest bonds to their own crystal, and are bonded to the other: 2 Zn of Zn₃P₂ (from P to Ni).", "Alone, the slab of Zn₃P₂ has rearranged, moving an atom of Zn by 1.4 Å. Its bare levels are that slab's, and the work is measured against it."]}, "run_times": ["structure search with the learned potential PET-MAD and D3 (160 atoms): 408 s on 16 vCPUs (AMD EPYC).", "r²SCAN+rVV10 potentials and edges of a bulk crystal in our DFT code (40 atoms): 21 s on 16 vCPUs (AMD EPYC).", "HSE06 band edges of a bulk crystal in our DFT code (40 atoms): 12 s on 60 vCPUs (AMD EPYC).", "r²SCAN+rVV10 relaxation of a slab in our DFT code, 7 runs (80 to 160 atoms): 44 to 1,485 s each on 16 vCPUs (AMD EPYC, Intel Xeon).", "r²SCAN+rVV10 single point of a slab in our DFT code, 3 runs (160 atoms): 650 to 909 s each on 60 vCPUs (Intel Xeon).", "r²SCAN+rVV10 single point of a slab in our DFT code, 4 runs (80 atoms): 71 to 111 s each on 16 vCPUs (AMD EPYC)."]}